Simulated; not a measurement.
{"material": "Fddd TiGe₂(010) on P-3m1 ZrS₂(0001)", "family": "metals on semiconductors and insulators", "design": {"substrate": "ZrS2", "film": "TiGe2", "fit": 1}, "method": "One abrupt interface between two stoichiometric slabs in vacuum, at 0 K, with the film strained to the substrate. Each crystal was relaxed beforehand in r²SCAN+rVV10 in VASP. The learned potential PET-MAD ranked its faces and endings, and with D3 chose the arrangement, and but for a ferromagnet set the film's thinning and inner displacements and each slab's far face, which DFT holds as they are. r²SCAN+rVV10 in our DFT code (PAW, 480 eV, dipole correction) relaxed up to 6 Å on each side of the interface, and the same atoms of each slab alone, for up to three pairs of endings. The values are those of the pair with the highest work of separation less what its two cuts cost in the potential. Band edges are those of the unstrained bulk crystals in HSE06, plus any spin–orbit shift from r²SCAN in VASP, lined up by the atoms' potentials in each slab's middle, and followed to the interface along any field there.", "check_against_measurements": {"summary": "The barriers were compared with published measurements on 249 pairs, whatever face was measured and with a pair's two barriers related by its measured gap, and were 0.45 eV off for electrons and 0.53 for holes (root mean square), with the largest misses on wide gaps. Their differences between two substrates under one metal beat predicting none, though for electrons only narrowly without the gaps of over 5 eV, but those between two metals on one substrate didn't: they were 0.44 eV off against 0.38, though 70% of those measured at 0.2 eV or more had the right sign. The works were compared with those of 62 pairs, mostly from liquid drops on ceramics or glass and then raised by 28% (the median by which the solid metals' calculated surface energies exceed their liquids' measured surface tensions), and were 0.76 J/m² too high on average, most of all on nitrides, SiC and diamond, and their differences were worse than predicting none (1.04 against 0.54 J/m²). The dipole is unchecked. Where two metals' barriers were calculated to differ by 0.65 eV or more, the measured difference was typically a third of that, so a ranking of metals is the calculation's, and may not hold in real contacts. The 25 electron barriers that were calculated at 0.6 eV or less, with 1.5 eV or more for holes, were 0.5 eV too low on average. About a fifth of the library was added after this comparison: most of its magnets, ordered alloys and semimetals, every crystal of over 24 atoms, and those with Pr, Nd or a noble gas. Eleven electron barriers with those metals, seven of them Cr's, were then 0.77 eV off, or 0.43 without Cr on BN, which was 2.2 eV too low. Three more were stopped unfinished.", "properties": {"electron barrier": {"bar": "missed, with an error in a change of substrate of 0.63 eV, against a bar of 0.40 and 1.31 for predicting no change", "least_change_taken_as_resolved": "0.65 eV"}, "hole barrier": {"bar": "missed, with an error in a change of substrate of 0.80 eV, against a bar of 0.40 and 1.71 for predicting no change", "least_change_taken_as_resolved": "0.8 eV"}}, "failed": {"a barrier's change between two metals on one substrate": "an error of 0.44 eV, against a bar of 0.40 and 0.38 for predicting no change", "work of separation": "an error in a change of 1.04 J/m², against a bar of 0.45 and 0.54 for predicting no change"}}, "known_limit": "Against measurements of liquid metals on crystals with a gap, this method's works of separation did worse than predicting no change. They are those of ideal, clean faces, and can be many times the measured ones, above all on diamond, SiC and nitrides.", "warnings": ["Nothing tests whether the two crystals would react, or whether this interface could be grown. Other faces, endings or oxygen contents can give very different values."], "caution": "Some of these results are doubtful; see the notes after them.", "substrate": {"formula": "ZrS2", "space_group": "P-3m1", "lattice_lengths_A": [3.678, 3.678, 5.856], "face": "(0001)", "cells_in_the_ending": 1, "outer_planes_before_relaxing": "S, Zr at 1.4 Å, S at 2.9 Å", "hse06_gap_eV": 1.67, "spin_orbit_coupling_included": true, "bare_ionisation_energy_eV": 6.84, "bare_electron_affinity_eV": 5.17}, "film": {"formula": "TiGe2", "space_group": "Fddd", "lattice_lengths_A": [5.016, 8.589, 8.74], "face": "(010)", "cells_in_the_ending": 1, "outer_planes_before_relaxing": "Ge, Ti at 0.7 Å, Ge at 1.4 Å, Ge at 2.1 Å", "bare_work_function_eV": 4.65}, "fit": "4 cells of TiGe₂(010) on 7 of ZrS₂(0001), with [101] along [5-4-10], in 82.0 Å² and 156 atoms; the film is strained by −3.0% and −3.6% in the plane and +1.8% along its normal", "values": {"electron_barrier_eV": 0.22, "hole_barrier_eV": 1.45, "work_of_separation_J_per_m2": 0.41, "shortest_distance_across_A": 2.59, "interface_dipole_eV": -0.75}, "standard_errors": {"electron_barrier_eV": 0.2, "hole_barrier_eV": 0.2}, "definitions": {"electron_barrier_eV": "The substrate's conduction edge less the Fermi level.", "hole_barrier_eV": "The Fermi level less the substrate's valence edge.", "work_of_separation_J_per_m2": "The energy to part the interface into two relaxed slabs, with the film still strained.", "shortest_distance_across_A": "The shortest distance between an atom of the substrate and one of the film.", "interface_dipole_eV": "How far joining raises the film's levels against the substrate's, from where a common vacuum level puts them.", "standard_errors": "Rough allowances for tied endings, a field in a slab or charge in r²SCAN's bands. They aren't statistical, and leave out the method's own error."}, "search": ["the learned potential PET-MAD, with D3's dispersion, relaxed 32 placings, and has a work of separation of 0.63 J/m² for this one", "ZrS₂ ends, before relaxing and in one cell of its face, in S, Zr at 1.4 Å, S at 2.9 Å", "TiGe₂ ends, before relaxing and in one cell of its face, in Ge, Ti at 0.7 Å, Ge at 1.4 Å, Ge at 2.1 Å"], "other_endings": [], "bonding": "shortest distance across 2.59 Å (Ge–S, the film's atom first); contacts within 1.17 times their covalent radii and 0.7 Å of both atoms' shortest: Ge–S 1.2 per nm² at 2.59 Å, Ti–S 3.7 per nm² at 2.82–3.06 Å", "structure": {"cell_A": [[-1.839, 9.555, 0.0], [-7.356, -6.37, 0.0], [0.0, 0.0, 48.0]], "symbols": "S Zr S S Zr S S Zr S S Zr S S Zr S S Zr S S Zr S S Zr S S Zr S S Zr S S Zr S S Zr S S Zr S S Zr S S Zr S S Zr S S Zr S S Zr S S Zr S S Zr S S Zr S S Zr S S Zr S S Zr S S Zr S S Zr S S Zr S S Zr S Ge Ti Ge Ge Ti Ge Ge Ti Ge Ge Ti Ge Ge Ti Ge Ge Ti Ge Ge Ti Ge Ge Ti Ge Ge Ti Ge Ge Ti Ge Ge Ti Ge Ge Ti Ge Ge Ti Ge Ge Ti Ge Ge Ti Ge Ge Ti Ge Ge Ti Ge Ge Ti Ge Ge Ti Ge Ge Ti Ge Ge Ti Ge Ge Ti Ge Ge Ti Ge Ge Ti Ge", "substrate_atoms": 84, "positions_from_the_learned_potential_A": [[-3.68, -2.13, 6.63], [-5.52, -3.2, 8.07], [-5.52, -1.07, 9.5], [-3.68, -2.12, 12.42], [-5.52, -3.19, 13.87], [-5.52, -1.06, 15.31], [-3.68, -2.12, 18.28], [-5.52, -3.19, 19.72], [-5.52, -1.06, 21.16], [-3.7, -2.07, 24.13], [-5.52, -3.2, 25.5], [-5.62, -0.95, 27.05], [-5.52, 1.05, 6.63], [-7.36, -0.01, 8.07], [-7.36, 2.12, 9.5], [-5.52, 1.06, 12.42], [-7.36, -0.0, 13.87], [-7.36, 2.12, 15.31], [-5.52, 1.06, 18.28], [-7.36, -0.0, 19.72], [-7.36, 2.12, 21.16], [-5.43, 1.05, 24.08], [-7.36, 0.02, 25.36], [-7.4, 2.12, 26.86], [-1.84, 1.05, 6.63], [-3.68, -0.01, 8.07], [-3.68, 2.12, 9.5], [-1.84, 1.06, 12.42], [-3.68, -0.0, 13.87], [-3.68, 2.12, 15.31], [-1.84, 1.06, 18.28], [-3.68, -0.0, 19.72], [-3.68, 2.12, 21.16], [-1.9, 1.01, 24.1], [-3.68, 0.01, 25.64], [-3.61, 2.2, 27.1], [-3.68, 4.24, 6.63], [-5.52, 3.17, 8.07], [-5.52, 5.3, 9.5], [-3.68, 4.25, 12.42], [-5.52, 3.19, 13.87], [-5.52, 5.31, 15.31], [-3.68, 4.25, 18.28], [-5.52, 3.19, 19.72], [-5.52, 5.31, 21.16], [-3.66, 4.21, 24.03], [-5.5, 3.19, 25.45], [-5.52, 5.25, 26.97], [-7.36, 4.24, 6.63], [-1.84, 9.54, 8.07], [-7.36, -4.25, 9.5], [-7.36, 4.25, 12.42], [0.0, 0.0, 13.87], [-7.36, -4.25, 15.31], [-7.36, 4.25, 18.28], [0.0, 0.0, 19.72], [-7.36, -4.25, 21.16], [-7.35, 4.26, 24.05], [-1.85, 9.55, 25.44], [-7.34, -4.27, 26.95], [-7.36, -2.13, 6.63], [-1.84, 3.17, 8.07], [-1.84, 5.3, 9.5], [-7.36, -2.12, 12.42], [-1.84, 3.19, 13.87], [-1.84, 5.31, 15.31], [-7.36, -2.12, 18.28], [-1.84, 3.19, 19.72], [-1.84, 5.31, 21.16], [-7.32, -2.16, 24.03], [-1.82, 3.16, 25.45], [-1.79, 5.3, 26.87], [-1.84, 7.42, 6.63], [-3.68, 6.36, 8.07], [-1.84, -1.07, 9.5], [-1.84, 7.43, 12.42], [-3.68, 6.37, 13.87], [-1.84, -1.06, 15.31], [-1.84, 7.43, 18.28], [-3.68, 6.37, 19.72], [-1.84, -1.06, 21.16], [-1.89, 7.43, 24.01], [-3.7, 6.33, 25.44], [-1.82, -1.19, 27.07], [-3.42, 7.74, 41.37], [-6.65, 2.17, 40.58], [-8.95, 2.97, 40.04], [-8.49, 0.58, 39.38], [-3.44, 7.75, 38.48], [-6.66, 2.18, 37.8], [-8.95, 2.97, 37.12], [-8.49, 0.58, 36.38], [-3.43, 7.75, 35.65], [-6.65, 2.17, 34.91], [-8.95, 2.97, 34.17], [-8.49, 0.58, 33.45], [-3.42, 7.75, 32.71], [-6.67, 2.18, 32.07], [-5.25, 6.17, 31.19], [-8.44, 0.65, 30.23], [-3.46, 7.75, 29.75], [-6.27, 2.12, 29.16], [-6.17, -0.22, 41.37], [-2.05, 0.57, 40.58], [-4.35, 1.38, 40.04], [-3.9, -1.01, 39.38], [-6.2, -0.21, 38.48], [-2.06, 0.58, 37.8], [-4.36, 1.38, 37.12], [-3.9, -1.01, 36.38], [-6.19, -0.22, 35.65], [-2.06, 0.58, 34.91], [-4.35, 1.37, 34.16], [-3.9, -1.02, 33.44], [-6.21, -0.21, 32.69], [-2.08, 0.59, 32.12], [-8.07, -1.7, 31.06], [-3.81, -0.93, 30.6], [-6.12, -0.33, 29.79], [-1.41, 0.68, 29.36], [-7.09, 4.56, 41.37], [-2.97, 5.35, 40.58], [-5.27, 6.16, 40.04], [-4.82, 3.77, 39.38], [-7.12, 4.56, 38.48], [-2.98, 5.36, 37.8], [-5.28, 6.15, 37.12], [-4.81, 3.77, 36.38], [-7.11, 4.56, 35.65], [-2.98, 5.36, 34.91], [-5.28, 6.15, 34.17], [-4.8, 3.76, 33.47], [-7.09, 4.56, 32.77], [-2.97, 5.36, 32.09], [-8.98, 2.92, 31.22], [-4.78, 3.79, 30.64], [-7.1, 4.45, 29.95], [-3.03, 5.32, 29.14], [-2.5, 2.97, 41.37], [-5.73, -2.61, 40.58], [-8.03, -1.81, 40.04], [-7.57, -4.2, 39.38], [-2.52, 2.97, 38.48], [-5.74, -2.6, 37.8], [-8.04, -1.81, 37.12], [-7.57, -4.2, 36.38], [-2.52, 2.97, 35.65], [-5.73, -2.6, 34.91], [-8.04, -1.8, 34.17], [-7.58, -4.2, 33.46], [-2.5, 2.98, 32.73], [-5.74, -2.6, 32.12], [-4.37, 1.39, 31.19], [-7.5, -4.07, 30.73], [-2.53, 2.92, 29.84], [-5.29, -2.69, 29.38]], "relaxed_positions_A": [[-3.68, -2.13, 6.63], [-5.52, -3.2, 8.07], [-5.52, -1.07, 9.5], [-3.68, -2.12, 12.42], [-5.52, -3.19, 13.87], [-5.52, -1.06, 15.31], [-3.68, -2.12, 18.28], [-5.52, -3.19, 19.72], [-5.52, -1.06, 21.16], [-3.71, -2.05, 24.15], [-5.51, -3.2, 25.53], [-5.61, -0.94, 27.09], [-5.52, 1.05, 6.63], [-7.36, -0.01, 8.07], [-7.36, 2.12, 9.5], [-5.52, 1.06, 12.42], [-7.36, 0.0, 13.87], [-7.36, 2.12, 15.31], [-5.52, 1.06, 18.28], [-7.36, 0.0, 19.72], [-7.36, 2.12, 21.16], [-5.43, 1.06, 24.09], [-7.36, 0.03, 25.4], [-7.38, 2.12, 26.88], [-1.84, 1.05, 6.63], [-3.68, -0.01, 8.07], [-3.68, 2.12, 9.5], [-1.84, 1.06, 12.42], [-3.68, 0.0, 13.87], [-3.68, 2.12, 15.31], [-1.84, 1.06, 18.28], [-3.68, 0.0, 19.72], [-3.68, 2.12, 21.16], [-1.91, 1.02, 24.1], [-3.68, 0.02, 25.67], [-3.61, 2.21, 27.1], [-3.68, 4.24, 6.63], [-5.52, 3.17, 8.07], [-5.52, 5.3, 9.5], [-3.68, 4.25, 12.42], [-5.52, 3.19, 13.87], [-5.52, 5.31, 15.31], [-3.68, 4.25, 18.28], [-5.52, 3.19, 19.72], [-5.52, 5.31, 21.16], [-3.68, 4.22, 24.03], [-5.5, 3.2, 25.47], [-5.52, 5.26, 26.98], [-7.36, 4.24, 6.63], [-1.84, 9.54, 8.07], [-7.36, -4.25, 9.5], [-7.36, 4.25, 12.42], [0.0, 0.0, 13.87], [-7.36, -4.25, 15.31], [-7.36, 4.25, 18.28], [0.0, 0.0, 19.72], [-7.36, -4.25, 21.16], [-7.36, 4.28, 24.06], [-1.85, 9.56, 25.47], [-7.36, -4.26, 26.96], [-7.36, -2.13, 6.63], [-1.84, 3.17, 8.07], [-1.84, 5.3, 9.5], [-7.36, -2.12, 12.42], [-1.84, 3.19, 13.87], [-1.84, 5.31, 15.31], [-7.36, -2.12, 18.28], [-1.84, 3.19, 19.72], [-1.84, 5.31, 21.16], [-7.31, -2.13, 24.04], [-1.8, 3.17, 25.45], [-1.81, 5.3, 26.86], [-1.84, 7.42, 6.63], [-3.68, 6.36, 8.07], [-1.84, -1.07, 9.5], [-1.84, 7.43, 12.42], [-3.68, 6.37, 13.87], [-1.84, -1.06, 15.31], [-1.84, 7.43, 18.28], [-3.68, 6.37, 19.72], [-1.84, -1.06, 21.16], [-1.88, 7.46, 24.02], [-3.7, 6.34, 25.44], [-1.81, -1.18, 27.08], [-3.4, 7.74, 41.43], [-6.64, 2.16, 40.64], [-8.93, 2.97, 40.1], [-8.48, 0.58, 39.44], [-3.42, 7.74, 38.54], [-6.64, 2.17, 37.86], [-8.94, 2.96, 37.17], [-8.48, 0.58, 36.43], [-3.42, 7.74, 35.7], [-6.64, 2.17, 34.97], [-8.94, 2.96, 34.23], [-8.48, 0.58, 33.52], [-3.42, 7.74, 32.78], [-6.66, 2.18, 32.15], [-5.26, 6.18, 31.21], [-8.4, 0.66, 30.32], [-3.4, 7.72, 29.82], [-6.32, 2.1, 29.24], [-6.16, -0.22, 41.43], [-2.04, 0.57, 40.64], [-4.34, 1.37, 40.1], [-3.88, -1.02, 39.44], [-6.18, -0.22, 38.54], [-2.04, 0.58, 37.86], [-4.34, 1.37, 37.17], [-3.88, -1.02, 36.43], [-6.18, -0.22, 35.7], [-2.04, 0.58, 34.97], [-4.34, 1.37, 34.19], [-3.9, -1.02, 33.51], [-6.2, -0.23, 32.74], [-2.08, 0.58, 32.17], [-8.06, -1.74, 31.08], [-3.79, -0.94, 30.48], [-6.12, -0.32, 29.82], [-1.52, 0.63, 29.4], [-7.08, 4.55, 41.43], [-2.96, 5.35, 40.64], [-5.26, 6.15, 40.1], [-4.8, 3.76, 39.44], [-7.1, 4.56, 38.54], [-2.96, 5.35, 37.86], [-5.26, 6.15, 37.17], [-4.8, 3.76, 36.43], [-7.1, 4.56, 35.7], [-2.96, 5.35, 34.97], [-5.26, 6.15, 34.2], [-4.79, 3.76, 33.53], [-7.07, 4.56, 32.83], [-2.96, 5.36, 32.17], [-8.98, 2.93, 31.28], [-4.76, 3.79, 30.62], [-7.09, 4.44, 30.03], [-2.97, 5.31, 29.25], [-2.48, 2.96, 41.43], [-5.72, -2.62, 40.64], [-8.01, -1.81, 40.1], [-7.56, -4.2, 39.44], [-2.5, 2.96, 38.54], [-5.72, -2.61, 37.86], [-8.02, -1.81, 37.17], [-7.56, -4.2, 36.43], [-2.5, 2.96, 35.7], [-5.72, -2.61, 34.97], [-8.02, -1.81, 34.19], [-7.56, -4.21, 33.51], [-2.49, 2.98, 32.77], [-5.73, -2.62, 32.19], [-4.38, 1.36, 31.25], [-7.5, -4.11, 30.71], [-2.52, 2.9, 29.88], [-5.51, -2.74, 29.42]], "largest_force_eV_per_A": 0.054}, "notes_on_the_results": {"warnings": ["The Fermi level has reached r²SCAN's own conduction band, whose carriers hold it back, so the barriers are less sure. The edges are read just behind the relaxed atoms."]}, "run_times": ["structure search with the learned potential PET-MAD and D3 (156 atoms): 230 s on 16 vCPUs (AMD EPYC).", "r²SCAN+rVV10 potentials and edges of a bulk crystal in our DFT code (3 atoms): 11 s on 16 vCPUs (Intel Xeon).", "HSE06 band edges of a bulk crystal in our DFT code (3 atoms): 8 s on 16 vCPUs (AMD EPYC).", "r²SCAN+rVV10 relaxation of a slab in our DFT code, 3 runs (72 to 156 atoms): 32 to 387 s each on 16 vCPUs (Intel Xeon).", "r²SCAN+rVV10 single point of a slab in our DFT code (156 atoms): 160 s on 60 vCPUs (AMD EPYC).", "r²SCAN+rVV10 single point of a slab in our DFT code, 2 runs (72 to 84 atoms): 97 to 105 s each on 16 vCPUs (AMD EPYC)."]}